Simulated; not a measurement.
{"formula": "Li15Ta16O48", "space_group": "R3", "property": "Bader charges", "method": {"name": "r²SCAN, with Bader's analysis of the density", "program": "our DFT code", "known_error": "In our tests on over 100 crystals, our DFT code's and VASP's mean charges of an element differed by 0.01 e in the median, and by about 0.3 e at most, in perchlorates, where our DFT code's match a calculation with all the electrons."}, "notes": ["Sites are numbered by element in the order of the structure's list, and are given only where an element's atoms differ by 0.05 e or more.", "A Bader charge is not an oxidation state: in a salt it's usually smaller, and in an alloy it also counts how the atoms share the space.", "Our own script averages the atoms' charges, and gives any maximum of the density on a bond between two like atoms of a non-metal or metalloid to those atoms.", "Electrons between the atoms, as in an electride, count as an atom's unless the density has a maximum there.", "The values leave out spin–orbit coupling.", "The remaining notes are on the crystal's structure and ground state.", "Without a U, r²SCAN can turn an insulating oxide or halide with moments into a metal.", "r²SCAN can give a metal moments that are too large, or that the real one lacks, and can choose the wrong order."], "caution": "The crystal's structure or ground state is in some doubt; see the notes after the results.", "structure": {"cell": {"a": 10.284, "c": 27.625}, "sites": [["Li", "3a", 0, 0, 0], ["Li", "3a", 0, 0, 0.2496], ["Li", "3a", 0, 0, 0.4978], ["Li", "9b", 0.0031, 0.5007, 0.9971], ["Li", "9b", 0.0007, 0.4999, 0.248], ["Li", "9b", 0.0016, 0.5006, 0.7471], ["Li", "9b", 0.1645, 0.3308, 0.8311], ["Ta", "3a", 0, 0, 0.1403], ["Ta", "3a", 0, 0, 0.3894], ["Ta", "3a", 0, 0, 0.6401], ["Ta", "3a", 0, 0, 0.889], ["Ta", "9b", 0.0018, 0.5007, 0.6396], ["Ta", "9b", 0.0063, 0.5045, 0.3888], ["Ta", "9b", 0.1658, 0.3322, 0.4729], ["Ta", "9b", 0.1672, 0.833, 0.223], ["O", "9b", 0.0029, 0.3137, 0.0209], ["O", "9b", 0.0039, 0.6902, 0.2712], ["O", "9b", 0.0027, 0.6902, 0.7708], ["O", "9b", 0.0055, 0.191, 0.2717], ["O", "9b", 0.0053, 0.8151, 0.5215], ["O", "9b", 0.0051, 0.3143, 0.5221], ["O", "9b", 0.0058, 0.8147, 0.0218], ["O", "9b", 0.01, 0.2048, 0.7727], ["O", "9b", 0.0161, 0.852, 0.6857], ["O", "9b", 0.0175, 0.1602, 0.4384], ["O", "9b", 0.0183, 0.1612, 0.9378], ["O", "9b", 0.0184, 0.8562, 0.1879], ["O", "9b", 0.1694, 0.0246, 0.1038], ["O", "9b", 0.1713, 0.0242, 0.6043], ["O", "9b", 0.1719, 0.1471, 0.3547], ["O", "9b", 0.172, 0.1477, 0.8545]], "relaxed_in": "r²SCAN", "starting_structure": "a guess, made by putting other elements into another crystal's structure, and relaxing or resizing it with learned potentials"}, "values": {"mean_charges_e": {"Li": 0.91, "Ta": 3.05, "O": -1.3}, "charges_of_unlike_sites_e": {"O1": -1.32, "O2": -1.31, "O3": -1.3, "O4": -1.32, "O5": -1.31, "O6": -1.31, "O7": -1.32, "O8": -1.21, "O9": -1.26, "O10": -1.31, "O11": -1.31, "O12": -1.31, "O13": -1.25, "O14": -1.31, "O15": -1.32, "O16": -1.31}, "mean_basin_volumes_Å3": {"Li": 3.1, "Ta": 9.0, "O": 13.6}}, "ground_state": {"method": "r²SCAN", "program": "our DFT code", "energy_above_hull_meV_per_atom": 22, "magnetic_order": "ferromagnetic"}, "notes_on_the_results": {"notes": ["The remaining notes are on the crystal's structure and ground state.", "The ground state's Fermi level lies less than 0.1 eV below a gap of about 4.2 eV, with 1 hole between them for every 79 atoms. A functional without exact exchange, or a high symmetry, can spread out a carrier that the real crystal traps."]}, "run_times": {"this_property": ["Our DFT code, r²SCAN single point with Bader charges (79 atoms, 5×5×5 k-mesh, spin-polarised): 6.8 min on 16 vCPUs (AMD EPYC)."]}}